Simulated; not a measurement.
{"formula": "LiBaIn", "space_group": "I4/mmm", "property": "orbital make-up of the electronic states", "method": {"name": "r²SCAN, with Löwdin's projections of the states", "program": "our DFT code", "known_error": "In our tests on 61 crystals, our DFT code and VASP agreed within 0.05 eV on a centre and 1 point on a share nine times in ten, but another choice of orbitals often changes a share by 10 to 60% of itself, and typically moves a centre by 0.1 eV, or by 0.3 for an early metal's d and 0.7 for a metal's p."}, "notes": ["Our DFT code projects the states on free atoms' orbitals, made orthogonal by Löwdin's method, and our own script averages over energy, so counts and shares are approximate.", "A shell's centre is the mean energy of the middle 80% of its filled states, over all its element's atoms, and its marks are the means around their 10% and 90% points. Its count includes its share of the bonds, so a formally empty shell has one too.", "Energies are from the Fermi level, and states are counted down to −17 eV. A shell may have gaps between its marks, so its centre is a mean and needn't be a level. Weight in a distant band can pull a mark far out, and the centre too.", "Densities of states are of both spins, and are converged to about 5%, except beside narrow peaks and in dips. Those at the Fermi level are averaged over about 0.1 eV, so beside a steep edge they take in its tail.", "The rest of the states lies in shells that aren't named, such as most elements' outer s, or in no orbital, as between the atoms. Most metals' empty p shells aren't projected on, so their neighbours' counts and shares take in part of that weight.", "The empty d shell of Ba is projected on for the shares, and not for the counts.", "The d shell of Ba is wide enough to take in part of the neighbours' states, so its weight at the Fermi level can be too high.", "These states are calculated without spin–orbit coupling, which would split Ba 5p and In 5p."], "caution": "The crystal's structure or ground state is in some doubt; see the notes after the results.", "values": {"filled_shells": {"Ba 5p": {"electrons_per_atom": 6.0, "centre_eV": -14.45, "lower_mark_eV": -14.7, "upper_mark_eV": -14.2}, "In 5s": {"electrons_per_atom": 1.5, "centre_eV": -5.08, "lower_mark_eV": -6.3, "upper_mark_eV": -3.0}, "In 5p": {"electrons_per_atom": 3.2, "centre_eV": -1.11, "lower_mark_eV": -3.5, "upper_mark_eV": -0.3}}, "states_at_the_fermi_level_per_eV_per_atom": 0.5, "mean_states_per_eV_per_atom_in_ranges_from_the_fermi_level": {"−1.5 to 0 eV": 0.68, "−0.3 to 0 eV": 0.37, "0 to 0.3 eV": 0.49, "0 to 1.5 eV": 0.74}, "shares_at_the_fermi_level_percent": {"In 5p": 52, "Ba 5d": 39, "In 5s": 1, "the rest": 8}, "states_at_the_fermi_level_per_eV_per_atom_of_its_element": {"Ba 5d": 0.59, "In 5s": 0.015, "In 5p": 0.77}}, "structure": {"cell": {"a": 5.085, "c": 15.594}, "sites": [["Li", "4c", 0, 0.5, 0], ["Ba", "4e", 0, 0, 0.171], ["In", "4e", 0, 0, 0.4059]], "relaxed_in": "r²SCAN", "starting_structure": "a guess, made by putting other elements into another crystal's structure, and relaxing or resizing it with learned potentials"}, "ground_state": {"method": "r²SCAN", "program": "our DFT code", "energy_above_hull_meV_per_atom": 0, "magnetic_order": "none"}, "notes_on_the_results": {"notes": ["Within 1.5 eV of the Fermi level the density of states, per eV and atom and averaged over about 0.1 eV, is highest (1.06) at −0.55 eV. It stays above half of that from −1.38 to −0.33 eV. Within 1.5 eV of the Fermi level it is lowest (0.31) at −0.20 eV.", "The remaining notes are on the crystal's structure and ground state.", "Learned potentials relaxed some other structures of this formula and put them higher, and DFT didn't calculate them, so one may still be lower."]}, "run_times": {"this_property": ["Our DFT code, r²SCAN single point with density of states, 2 runs (6 atoms, 8×8×8 k-mesh, 14×14×14 k-mesh for the density of states): 9 to 16 s each on 16 vCPUs.", "Of these, the runs added for the analysis of the shells (methods run: r²SCAN) used 4.3 vCPU-minutes.", "Of these, the runs added for the analysis of the Fermi level (methods run: r²SCAN) used 2.4 vCPU-minutes.", "A calculation may also rest on runs that weren't added for it."]}}